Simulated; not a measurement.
{"formula": "Gd4GeO8", "space_group": "Pnma", "property": "refractive index and optical absorption", "method": {"name": "r²SCAN by independent particles, moved to HSE06's gap, without excitons, local fields, phonons or spin–orbit coupling", "program": "dft", "known_error": "We have no test on magnets, and in our tests on 54 other crystals with direct gaps over 1.2 eV, it missed the refractive index measured below the gap by 3% on average."}, "notes": ["In a magnet one shift for all transitions is crude, and those within an ion's own shell, which colour many such crystals, are missing. r²SCAN misplaces the f levels of Gd, so the transitions from or to them are unreliable.", "The remaining notes are on the crystal's structure and ground state.", "The gap in r²SCAN is typically 20 to 30% too narrow, by our tests.", "r²SCAN can choose the wrong magnetic order, or give one to a crystal that really has none."], "caution": "The crystal's structure or ground state is in some doubt; see the notes after the results.", "values": {"refractive_index_at_long_wavelengths": 1.95, "electronic_permittivity": 3.82, "refractive_index_at_589_nm": 1.99, "refractive_index_at_589_nm_by_polarisation": {"along a": 1.98, "along b": 1.97, "along c": 2.01}, "birefringence_at_long_wavelengths": 0.043, "birefringence_at_589_nm": 0.047, "abbe_number": 44, "onset_of_direct_absorption_at_1_per_μm_eV": 5.54, "onset_above_band_gap_eV": 0.6, "onset_of_direct_absorption_at_10_per_μm_eV": 6.0, "direct_absorption_at_589_nm_per_μm": 0, "efficiency_of_an_ideal_solar_cell_0.5_μm_thick_by_direct_absorption_percent": 0.0}, "measured": ["Measured on Gd4GeO8 (phase not stated): refractive index 1.975."], "structure": {"cell": {"a": 18.364, "b": 7.23, "c": 5.525}, "sites": [["Gd", "4c", 0.0191, 0.25, 0.0235], ["Gd", "4c", 0.216, 0.25, 0.0287], ["Gd", "8d", 0.0986, 0.0059, 0.5285], ["Ge", "4c", 0.3191, 0.25, 0.4909], ["O", "4c", 0.1206, 0.25, 0.274], ["O", "4c", 0.122, 0.25, 0.774], ["O", "4c", 0.3358, 0.25, 0.807], ["O", "4c", 0.3993, 0.25, 0.3126], ["O", "8d", 0.0086, 0.5241, 0.259], ["O", "8d", 0.2277, 0.5578, 0.8722]], "relaxed_in": "r²SCAN", "starting_structure": "a guess, made by putting other elements into another crystal's structure, and relaxing or resizing it with learned potentials"}, "ground_state": {"method": "r²SCAN", "program": "dft", "energy_above_hull_meV_per_atom": 0, "magnetic_order": "antiferromagnetic", "kind_of_order_is_decided_in_this_method": false}, "notes_on_the_results": {"notes": ["Every transition is moved up by 1.09 eV, which makes the least direct gap 4.94 eV, as in HSE06. That is also its band gap.", "The transition across r²SCAN's least direct gap, at Γ, is weak: its Kane energy 2|p|²/m is 0.40 eV, as a mean over polarisations (0.05 along a, 0.00 along b and 1.2 along c). That is summed over the 2 transitions within about 0.03 eV of the lowest. The first transition at that point whose mean Kane energy is 1 eV or more lies 0.66 eV higher.", "Direct absorption that is under 1 per μm, but can still matter in a thick piece, begins at the least direct gap of 4.94 eV.", "Some polarisation reaches 1 per μm at 5.04 eV, and at 5.57 eV all of them do, a spread of 0.52 eV. By axis, it is first reached at 5.57 eV along a, 5.57 eV along b and 5.04 eV along c. In between, the strongest absorption falls back to 1.2 per μm, at 5.33 eV.", "Up to 12 eV, the mean ε₂, smoothed, has a peak of 5.3 at 11.2 eV.", "The onsets share the error of HSE06's gap. In our tests on crystals other than halides to which it gave 4 to 6 eV, HSE06 missed 14 measured band gaps by 0.4 eV on average, nearly always too narrow, and 28 edges of absorption by as much, either way.", "The remaining notes are on the crystal's structure and ground state.", "The magnetic order is undecided, since the lowest states are too close to rank with confidence."]}, "run_times": {"this_property": ["HSE06 single point with band energies (52 atoms, 8 k-points, bands at 4 k-points, spin-polarised): 3.0 min on 32 vCPUs (AMD EPYC).", "r²SCAN single point with independent-particle optics, 2 runs (52 atoms, 48 k-points, spin-polarised): 19 min (1 k-point for the optics, 281 empty bands) and 1.7 h (348 empty bands) on 16 vCPUs (AMD EPYC).", "Together these used 35 vCPU-hours."]}}